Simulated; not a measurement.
{"reaction": "MoO2I2 + CH3OH → MoO2(CH3O)I + HI", "what": "Protolysis in the gas: the CH3O of CH3OH takes the place of I on Mo, and that leaves with its H.", "about": "One reaction of two uncharged molecules in the gas. The first is a precursor for atomic layer or chemical vapour deposition, a fragment of one or the product of its earlier exchanges, and the other a co-reactant, etchant, by-product or radical that it may meet. Such reactions run where doses overlap, and are only analogues of those on a surface. The reaction was listed by rule, so the same pair may react faster in another way, and its molecules may never have been made. Each is taken as a monomer, though some, such as BH3 and many of Al's, dimerise. Formulas show which atoms are joined, and no multiple bonds.", "method": {"program": "PySCF 2.15.1, in Gaussian basis sets with density fitting. Elements beyond Kr have scalar-relativistic core potentials, and lighter ones no relativity.", "search": "The learned potential OrbMol-v2 searched each molecule's shapes, conformers and spins. It sought the path from random guesses with the bonds half made, and by drawing the free molecules together, and followed each saddle down on both sides. Isomers of one complex are taken to interconvert freely.", "structures": "The lowest few forms of each molecule and the lowest path's saddles were relaxed in ωB97X-D3(BJ), in def2-TZVP with def2-SVP on C and H. So were that path's intermediates, and the reactants' complex and the deepest one where the potential binds them by over 34 kJ/mol, in one whole spin. That functional also gave the harmonic vibrations (by finite differences), the dipoles, the Mayer bond orders and the Hirshfeld charges, whose free atoms are spherical, spin-restricted Hartree–Fock ones.", "energies": "Single points on those structures in def2-TZVPD, with no counterpoise correction. ωB97M-V is the main method, and each molecule has the spin that is lowest in it. Open shells are unrestricted, and so is a singlet saddle, pair's complex or molecule with a partly filled d shell, where ωB97X-D3(BJ) finds that lower. Those states were tested for stability only in that functional, from which the others start. The d⁰ molecules of Cr, Ru and Os were tested too, unless a doubt says otherwise, but are taken as open shells only where all four functionals prefer that by 8 kJ/mol or more, since exact exchange favours it. Other singlet molecules are restricted and untested. r²SCAN has no exact exchange, and usually puts barriers too low. Spin–orbit coupling is left out, but for the levels of free O, OH and halogen atoms, which are from separate first-order PBE0 runs in our DFT code.", "CCSD(T)": "On restricted Hartree–Fock orbitals with a frozen core, in def2-TZVPP, plus MP2's change on going to def2-QZVPP. It isn't extrapolated to a complete basis. Transition metals' outer s and p shells, and the d shells of Ga to Br and In to I, are correlated in these valence bases with no counterpoise correction, which overbinds their saddles and complexes (by up to 26 kJ/mol, or 39%, in a few tests in MP2).", "thermal_terms": "Ideal gases at 1 bar, of rigid rotors with unscaled harmonic vibrations, each in one conformer. The entropy of modes under about 100 cm⁻¹ is damped by Grimme's formula. All the methods share these terms.", "rates": "Transition-state theory from the free reactants over each saddle, with Eckart's tunnelling. That is in series with their meeting, as hard spheres 5 Å across, and with the products' parting, by detailed balance with such a meeting (or for a single product, with its falling apart at kT/h). They're forward rates, in the limit of high pressure, with any complex in a steady state. An error of 10 kJ/mol changes one eightfold at 300 °C. The shared entropies' error can be tenfold too, and isn't in the spread."}, "known_errors": ["Against measurements on small molecules, ωB97M-V missed three of our five marks. Its reaction enthalpies are off by 7 kJ/mol on average (8%) in 27 cases with no transition metal, which passed, and by 20 (24%) in 14 with one, which missed. Its 16 rates of abstraction are off threefold on average, which passed. Its 12 other rates are off twentyfold, and their changes between like cases by 106%, which missed. The worst are its only two of transition metals: Ti(NMe2)4 with NH3 is ten million times too slow, for no known reason, and Fe(CO)4 with H2, which changes spin, 20,000 times too fast. Its 20 activation energies are off by 7 kJ/mol (42%), which missed. In that order CCSD(T), which lacks that Ti case, is off by 6%, 16%, elevenfold, eightfold and 21%. Four more cases have no calculated rate. Nearly all the rates are of silanes and germanes, and none is of Mo, W, Ru, Rh or Ir, nor of an exchange between centres, a silylation, an addition to an oxo or a transfer of O.", "In 47 random cases with a rate, most of them small, a separate search from other random starts gave one over ten times higher in 1 (2%), by 300,000 times, and over ten times lower in 2.", "DFT refines only the potential's lowest saddle for a stage, unless that fails. "], "molecules": {"MoO2I2": {"spin": "singlet", "reacting_bonds": ["Mo–I 2.57 Å, order 1.12"], "charges_e": ["Mo +0.75"], "dipole_D": 1.74, "symmetry_number": 2}, "CH3OH": {"spin": "singlet", "reacting_bonds": ["H–O 0.96 Å, order 0.98"], "dipole_D": 1.78, "symmetry_number": 1}, "MoO2(CH3O)I": {"spin": "singlet", "reacting_bonds": ["Mo–O 1.84 Å, order 0.95"], "charges_e": ["Mo +0.88"], "dipole_D": 3.54, "symmetry_number": 1}, "HI": {"spin": "singlet", "reacting_bonds": ["H–I 1.61 Å, order 0.99"], "dipole_D": 0.51, "symmetry_number": 1}}, "reaction_enthalpy_at_298_K_kJ_mol": {"ωB97M-V": 0.5, "PW6B95-D3(BJ)": 11.5, "PBE0-D3(BJ)": 11.8, "r²SCAN-D4": 2.2, "CCSD(T)": 14.0, "range": "13.5 kJ/mol, of values near zero", "signs": "too near zero to tell"}, "of_which_zero_point_kJ_mol": -12.3, "reaction_entropy_at_298_K_J_mol_K": -2.1, "ωB97M-V_reaction_free_energy_at_1_bar_kJ_mol": {"100 °C": 1.7, "200 °C": 2.2, "300 °C": 2.7, "400 °C": 3.2}, "paths": [{"whole_spin": "singlet", "tries": 192, "path": "The lowest found. A lower one may exist.", "stages": [{"saddle_between": "the reactants' complex and the products' complex, by descents in DFT", "imaginary_mode_cm-1": "764i", "enthalpy_over_the_free_reactants_at_298_K_kJ_mol": {"ωB97M-V": 39.1, "PW6B95-D3(BJ)": 44.2, "PBE0-D3(BJ)": 37.0, "r²SCAN-D4": 28.3, "CCSD(T)": 41.1, "range": "15.9 kJ/mol, 42% of their mean size", "signs": "agree"}, "of_which_zero_point_kJ_mol": -12.3, "entropy_at_298_K_J_mol_K": -157.9, "parting": ["Mo–I 3.17 Å, order 0.42", "H–O 1.38 Å, order 0.23"], "forming": ["Mo–O 1.96 Å, order 0.66", "H–I 1.76 Å, order 0.70"], "charge_on_the_first_reactants_atoms_e": -0.04, "structure_Å": "Mo 0.00 0.00 0.00; I -1.69 1.20 1.56; I -1.34 1.65 -2.34; O 0.52 -1.25 0.96; O 1.34 0.94 -0.24; C 0.00 -2.37 -1.94; H 0.19 -2.98 -1.04; H 0.93 -2.25 -2.51; H -0.76 -2.86 -2.57; O -0.50 -1.09 -1.55; H -0.95 -0.06 -2.34"}], "lowest_complexes_found": [{"what": "the reactants' complex", "enthalpy_over_the_free_reactants_at_298_K_kJ_mol": {"ωB97M-V": -45.5, "PW6B95-D3(BJ)": -38.5, "PBE0-D3(BJ)": -37.5, "r²SCAN-D4": -37.3, "range": "8.2 kJ/mol, 21% of their mean size", "signs": "agree"}, "entropy_at_298_K_J_mol_K": -152.6, "parting": ["Mo–I 2.64 Å, order 1.00", "H–O 0.97 Å, order 0.94"], "forming": ["Mo–O 2.40 Å, order 0.25", "H–I 2.75 Å, order 0.03"], "charge_on_the_first_reactants_atoms_e": -0.13}]}], "rates": {"°C": [100, 200, 300, 400], "log10_rate_constant_cm3_per_molecule_and_s": {"ωB97M-V": [-20.0, -18.8, -18.0, -17.4], "PW6B95-D3(BJ)": [-20.8, -19.4, -18.5, -17.8], "PBE0-D3(BJ)": [-19.8, -18.6, -17.8, -17.2], "r²SCAN-D4": [-18.5, -17.7, -17.0, -16.6], "CCSD(T)": [-20.3, -19.1, -18.2, -17.6], "range": [2.3, 1.7, 1.5, 1.2]}, "ωB97M-V_log10_chance_per_collision": [-10.7, -9.5, -8.7, -8.1], "ωB97M-V_limited_at_300_°C_by": "a saddle", "ωB97M-V_tunnelling_factor_at_the_highest_saddle": [1.5, 1.3, 1.2, 1.1]}, "run_times": ["search over shapes, conformers and spins, with the learned potential OrbMol-v2, 4 runs (2 to 9 atoms): 7 to 30 s each on 4 vCPUs (AMD EPYC, Intel Xeon).", "ωB97X-D3(BJ) relaxations and vibrations, and single points in four functionals, in PySCF, 2 runs (5 to 9 atoms): 369 to 438 s each on 8 vCPUs (AMD EPYC, Intel Xeon).", "ωB97X-D3(BJ) relaxations and vibrations, and single points in four functionals, in PySCF, 2 runs (2 to 6 atoms): 11 to 31 s each on 4 vCPUs (AMD EPYC).", "search for a reaction's path, with the learned potential OrbMol-v2, 2 runs (11 atoms): 241 to 344 s each on 16 vCPUs (AMD EPYC).", "ωB97X-D3(BJ) saddle search and vibrations, and single points in four functionals, in PySCF (11 atoms): 2,537 s on 8 vCPUs (AMD EPYC).", "ωB97X-D3(BJ) relaxation of a complex, its vibrations, and single points in four functionals, in PySCF (11 atoms): 1,247 s on 8 vCPUs (AMD EPYC).", "CCSD(T) in a triple-zeta basis, and MP2 in that and a quadruple-zeta one, in PySCF (11 atoms): 3,196 s on 32 vCPUs (Intel Xeon).", "CCSD(T) in a triple-zeta basis, and MP2 in that and a quadruple-zeta one, in PySCF (5 atoms): 1,362 s on 8 vCPUs (AMD EPYC).", "CCSD(T) in a triple-zeta basis, and MP2 in that and a quadruple-zeta one, in PySCF, 2 runs (2 to 6 atoms): 5 to 21 s each on 4 vCPUs (AMD EPYC).", "CCSD(T) in a triple-zeta basis, and MP2 in that and a quadruple-zeta one, in PySCF (9 atoms): 681 s on 16 vCPUs (AMD EPYC)."]}